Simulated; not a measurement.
{"material": "P4/mmm TiAlN₂(001) [rock salt (100)] on Ia-3 Ho₂O₃(110)", "family": "metals on semiconductors and insulators", "design": {"substrate": "Ho2O3", "film": "TiAlN2", "fit": 1}, "method": "One abrupt interface between two stoichiometric slabs in vacuum, at 0 K, with the film strained to the substrate. Indices are on the axes of each space group's standard setting. Each crystal was relaxed beforehand in r²SCAN+rVV10 in VASP. The learned potential PET-MAD ranked its faces and endings, and with D3 chose the arrangement, and but for magnetic metals and some other magnets set the film's thinning and inner displacements and each slab's far face, which DFT holds as they are. r²SCAN+rVV10 in our DFT code (PAW, 480 eV, dipole correction) relaxed up to 6 Å on each side of the interface, and the same atoms of each slab alone, for up to three pairs of endings. The values are those of the pair with the highest work of separation less the cost of its two cuts, which is the potential's less what the bare slabs gain in DFT. Band edges are those of the unstrained bulk crystals in HSE06, plus any spin–orbit shift from r²SCAN in VASP, lined up by the atoms' potentials in each slab's middle, and followed to the interface along any field there.", "check_against_measurements": {"summary": "The barriers were compared with published measurements on 249 pairs, whatever face was measured and with a pair's two barriers related by its measured gap, and were 0.45 eV off for electrons and 0.53 for holes (root mean square), with the largest misses on wide gaps. Their differences between two substrates under one metal beat predicting none, though for electrons only narrowly without the gaps of over 5 eV, but those between two metals on one substrate didn't: they were 0.44 eV off against 0.38, though 70% of those measured at 0.2 eV or more had the right sign. The works were compared with those of 62 pairs, mostly from liquid drops on ceramics or glass and then raised by 28% (the median by which the solid metals' calculated surface energies exceed their liquids' measured surface tensions), and were 0.76 J/m² too high on average, most of all on nitrides, SiC and diamond, and their differences were worse than predicting none (1.04 against 0.54 J/m²). The dipole is unchecked. Where two metals' barriers were calculated to differ by 0.65 eV or more, the measured difference was typically a third of that, so a ranking of metals is the calculation's, and may not hold in real contacts. The 25 electron barriers that were calculated at 0.6 eV or less, with 1.5 eV or more for holes, were 0.5 eV too low on average. About a fifth of the library was added after this comparison: most of its magnets, ordered alloys and semimetals, every crystal of over 24 atoms, and those with Pr, Nd or a noble gas. Eleven electron barriers with those metals, seven of them Cr's, were then 0.77 eV off, or 0.43 without Cr on BN, which was 2.2 eV too low. Three more were stopped unfinished.", "properties": {"electron barrier": {"bar": "missed, with an error in a change of substrate of 0.63 eV, against a bar of 0.40 and 1.31 for predicting no change", "least_change_taken_as_resolved": "0.65 eV"}, "hole barrier": {"bar": "missed, with an error in a change of substrate of 0.80 eV, against a bar of 0.40 and 1.71 for predicting no change", "least_change_taken_as_resolved": "0.8 eV"}}, "failed": {"a barrier's change between two metals on one substrate": "an error of 0.44 eV, against a bar of 0.40 and 0.38 for predicting no change", "work of separation": "an error in a change of 1.04 J/m², against a bar of 0.45 and 0.54 for predicting no change"}}, "known_limit": "Against measurements of liquid metals on crystals with a gap, this method's works of separation did worse than predicting no change. They are those of ideal, clean faces, and can be many times the measured ones, above all on diamond, SiC and nitrides. Where our DFT code holds a lanthanide's 4f shell in the core, it uses pslibrary's PAW files with an added f projector. That projector was set by agreement with VASP, so a repeat in VASP isn't wholly independent.", "warnings": ["Under this face, TiAlN₂'s ordered cell has planes with unlike shares of Al and Ti, where a random alloy's are alike. So its bare levels and the values belong to this ordering and ending, and needn't be the alloy's.", "The 4f electrons of Ho are held in the core, as for a trivalent atom, by pslibrary's PAW files with an added f projector that was set by agreement with VASP.", "Only those faces of Ho₂O₃ that have small cells were tried, so it may have one of lower energy.", "TiAlN₂ is a small ordered cell, which stands for a crystal whose mixed atoms are usually disordered.", "Nothing tests how far the two crystals would react in time, or whether this interface could be grown. Other faces, endings or oxygen contents can give very different values."], "caution": "Some of these results are doubtful; see the notes after them.", "substrate": {"formula": "Ho2O3", "space_group": "Ia-3", "lattice_lengths_A": [10.5, 10.5, 10.5], "face": "(110)", "cells_in_the_ending": 1, "outer_planes_before_relaxing": "Ho₃O₃, HoO₃ at 0.4 Å, HoO₃ at 1.9 Å, Ho₃O₂ at 2.2 Å", "on_the_relaxed_bare_face": "each element's outermost atom lies at a depth of 0.0 Å for O and 0.1 Å for Ho", "hse06_gap_eV": 5.54, "r2scan_rvv10_gap_without_spin_orbit_coupling_eV": 4.48, "spin_orbit_coupling_included": true, "bare_ionisation_energy_eV": 5.9, "bare_electron_affinity_eV": 0.37}, "film": {"formula": "TiAlN2", "space_group": "P4/mmm", "lattice_lengths_A": [2.923, 2.923, 4.207], "face": "(001)", "cells_in_the_ending": 1, "outer_planes_before_relaxing": "AlN, TiN at 2.1 Å", "on_the_relaxed_bare_face": "each element's outermost atom lies at a depth of 0.0 Å for N, 0.1 Å for Al and 2.1 Å for Ti", "note": "The lattice lengths are the unstrained crystal's, and the bare levels the strained film's.", "bare_work_function_eV": 2.65}, "fit": "9 cells of TiAlN₂(001) on 1 of Ho₂O₃(110), with [130] along [1-1-1], in 78.0 Å² and 208 atoms; the film is strained by +3.7% and −2.2% in the plane and −0.3% along its normal", "values": {"electron_barrier_eV": 0.29, "hole_barrier_eV": 5.24, "work_of_separation_J_per_m2": 1.67, "shortest_distance_across_A": 1.77, "interface_dipole_eV": 1.99}, "standard_errors": {"electron_barrier_eV": 0.05, "hole_barrier_eV": 0.05, "interface_dipole_eV": 0.05}, "definitions": {"electron_barrier_eV": "The substrate's conduction edge less the Fermi level.", "hole_barrier_eV": "The Fermi level less the substrate's valence edge.", "work_of_separation_J_per_m2": "The energy to part the interface into two relaxed slabs, with the film still strained.", "shortest_distance_across_A": "The shortest distance between an atom of the substrate and one of the film.", "interface_dipole_eV": "How far joining raises the film's levels against the substrate's, from where a common vacuum level puts them.", "standard_errors": "Rough allowances for tied endings, a field in a slab, charge in r²SCAN's bands or a semimetal's gap on the k-mesh. They aren't statistical, and leave out the method's own error."}, "search": ["the learned potential PET-MAD, with D3's dispersion, relaxed 64 placings of 4 pairs of endings, and has a work of separation of 1.88 J/m² for this one", "Ho₂O₃ ends, before relaxing and in one cell of its face, in Ho₃O₃, HoO₃ at 0.4 Å, HoO₃ at 1.9 Å, Ho₃O₂ at 2.2 Å", "TiAlN₂ ends, before relaxing and in one cell of its face, in AlN, TiN at 2.1 Å", "TiAlN₂'s indices are on its ordered cell's axes, and its (001) is the (100) face of its parent rock salt", "the potential has no spin, and was given Y in place of Ho"], "other_endings": ["in the same DFT with Ho₂O₃ ending in HoO₃, Ho₃O₂ at 0.4 Å, O at 0.6 Å, Ho₃O₃ at 2.1 Å, which ranks 0.07 J/m² behind: electron barrier 0.76 eV, hole barrier 4.78 eV, dipole +1.31 eV and work of separation 1.60 J/m², with a bare ionisation energy of 6.11 eV for Ho₂O₃ and Al–O nearest across (its joined cell's furthest atom, of Al, moved 1.27 Å; less sure, for a field in a slab, a rearranged joined cell and the start of a reaction or of mixing)", "in the same DFT with Ho₂O₃ ending in HoO₃, Ho₃O₂ at 0.4 Å, O at 0.6 Å, Ho₃O₃ at 2.1 Å and TiAlN₂ ending in TiN, AlN at 2.1 Å, which ranks 0.28 J/m² behind: electron barrier 0.73 eV, hole barrier 4.80 eV, dipole +0.41 eV and work of separation 1.38 J/m², with a bare ionisation energy of 6.11 eV for Ho₂O₃, a bare work function of 1.71 eV for TiAlN₂ and Ti–O nearest across (its joined cell's furthest atom, of O, moved 0.40 Å; less sure, for a field in a slab)"], "bonding": "shortest distance across 1.77 Å (Al–O, the film's atom first); contacts within 1.17 times their covalent radii and 0.7 Å of both atoms' shortest: Al–O 6.4 per nm² at 1.77–1.98 Å, N–Ho 7.7 per nm² at 2.33–2.86 Å, Al–Ho 2.6 per nm² at 3.07–3.11 Å", "structure": {"cell_A": [[9.093, 0.0, 0.0], [-3.031, 8.573, 0.0], [0.0, 0.0, 43.2]], "symbols": "O Ho O O Ho Ho O O Ho O Ho O O O Ho Ho O O O Ho O Ho O O Ho Ho O O Ho O Ho O O O Ho Ho O O O Ho O Ho O O Ho Ho O O Ho O Ho O O O Ho Ho O O O Ho O Ho O O Ho Ho O O Ho O Ho O O O Ho Ho O O O Ho O Ho O O Ho Ho O O Ho O Ho O O O Ho Ho O O O Ho Ti N Al N Ti N Al N Ti N Al N Ti N Al N Ti N Al N Ti N Al N Ti N Al N Ti N Al N Ti N Al N Ti N Al N Ti N Al N Ti N Al N Ti N Al N Ti N Al N Ti N Al N Ti N Al N Ti N Al N Ti N Al N Ti N Al N Ti N Al N Ti N Al N Ti N Al N Ti N Al N Ti N Al N Ti N Al N Ti N Al N Ti N Al N", "substrate_atoms": 100, "positions_from_the_learned_potential_A": [[0.84, 4.23, 6.6], [4.29, 0.21, 6.78], [3.81, 2.33, 6.66], [6.61, 5.89, 6.82], [1.52, 2.2, 6.97], [4.58, 6.48, 7.0], [2.43, 6.91, 6.85], [-0.67, 1.92, 7.17], [-1.25, 4.13, 7.15], [2.26, 0.01, 7.22], [1.71, 5.3, 8.32], [5.21, 7.76, 8.57], [5.2, 0.79, 8.63], [4.01, 5.18, 8.6], [4.37, 2.97, 8.72], [-1.7, 7.21, 8.65], [6.55, 3.36, 8.87], [2.05, 3.07, 8.9], [-0.47, 5.35, 8.86], [7.42, 1.24, 8.98], [-0.73, 8.48, 10.29], [4.34, 6.56, 10.4], [2.03, 6.37, 10.36], [-0.46, 2.29, 10.56], [-1.5, 4.3, 10.63], [1.51, 8.57, 10.64], [6.54, 6.29, 10.69], [4.03, 2.21, 10.85], [1.72, 2.02, 10.86], [6.8, 0.07, 10.95], [-1.32, 7.36, 12.27], [6.53, 3.21, 12.34], [4.02, 5.54, 12.35], [-0.47, 5.21, 12.43], [1.71, 5.64, 12.51], [7.77, 1.35, 12.51], [2.04, 3.44, 12.58], [0.85, 7.78, 12.66], [0.85, 0.8, 12.67], [4.35, 3.35, 12.75], [3.88, 8.57, 14.04], [7.38, 4.43, 14.12], [-2.31, 6.67, 14.13], [3.75, 1.82, 14.27], [4.55, 6.43, 14.36], [1.52, 2.14, 14.36], [-0.72, 2.46, 14.45], [2.31, 6.19, 14.59], [1.71, 8.43, 14.6], [5.21, 4.29, 14.68], [7.77, 0.93, 15.98], [2.18, 3.49, 16.05], [-0.85, 5.08, 16.06], [0.99, 0.85, 16.14], [-1.71, 7.22, 16.22], [4.35, 2.94, 16.22], [0.47, 7.65, 16.3], [5.07, 7.32, 16.37], [5.59, 1.08, 16.38], [1.32, 5.5, 16.46], [5.34, 4.2, 17.75], [1.32, 2.28, 17.83], [8.1, 2.1, 17.84], [2.56, 6.57, 17.99], [4.55, -0.0, 18.07], [-1.52, 4.29, 18.07], [3.5, 2.0, 18.16], [-2.04, 6.47, 18.31], [4.74, 6.29, 18.32], [0.72, 4.37, 18.4], [4.74, 3.07, 19.71], [0.47, 7.5, 19.86], [1.0, 1.19, 19.79], [5.57, 0.91, 19.94], [7.75, 1.31, 19.88], [1.7, 5.64, 19.91], [5.09, 7.68, 20.1], [6.93, 3.51, 20.18], [3.86, 5.07, 20.15], [-1.72, 7.6, 20.18], [0.83, 4.32, 21.55], [4.3, 0.11, 21.62], [3.76, 2.34, 21.64], [6.81, 6.09, 21.88], [1.51, 2.13, 21.73], [4.55, 6.33, 21.85], [2.38, 6.82, 21.96], [8.36, 1.81, 22.01], [-1.31, 4.09, 22.12], [2.12, 0.02, 22.22], [1.82, 5.21, 23.4], [5.16, 7.6, 23.9], [4.92, 0.75, 23.83], [3.97, 4.94, 23.38], [4.33, 2.92, 23.74], [-1.74, 7.24, 23.67], [6.66, 3.12, 23.81], [1.87, 2.99, 23.76], [-0.27, 5.66, 24.0], [7.27, 0.96, 23.68], [-2.07, 6.9, 36.55], [-0.22, 5.95, 36.6], [-0.21, 5.95, 34.56], [-2.06, 6.9, 34.56], [-2.06, 6.9, 32.49], [-0.21, 5.95, 32.49], [-0.21, 5.92, 30.44], [-2.07, 6.93, 30.45], [-2.07, 6.94, 28.44], [-0.2, 5.95, 28.49], [0.06, 5.67, 25.8], [-2.25, 7.18, 26.09], [4.33, 5.95, 36.55], [6.18, 5.0, 36.6], [6.19, 5.0, 34.56], [4.34, 5.95, 34.56], [4.34, 5.95, 32.49], [6.19, 5.0, 32.49], [6.18, 4.97, 30.41], [4.32, 5.95, 30.45], [4.35, 6.05, 28.44], [6.16, 5.04, 28.43], [6.14, 5.28, 26.44], [4.36, 6.01, 26.35], [1.64, 5.0, 36.55], [3.49, 4.04, 36.6], [3.49, 4.05, 34.56], [1.64, 5.0, 34.56], [1.64, 5.0, 32.49], [3.49, 4.05, 32.49], [3.5, 4.01, 30.39], [1.66, 4.97, 30.43], [1.59, 4.92, 28.39], [3.49, 4.02, 28.32], [3.61, 4.29, 26.4], [1.83, 4.95, 25.99], [-0.05, 1.19, 36.55], [1.8, 0.23, 36.6], [1.81, 0.24, 34.56], [-0.04, 1.19, 34.56], [-0.04, 1.19, 32.49], [1.81, 0.24, 32.49], [1.82, 0.25, 30.42], [-0.04, 1.2, 30.4], [-0.1, 1.25, 28.33], [1.81, 0.22, 28.35], [-0.96, 8.47, 26.45], [-0.48, 1.72, 25.46], [6.35, 0.23, 36.55], [5.17, 7.86, 36.6], [5.18, 7.86, 34.56], [6.36, 0.23, 34.56], [6.36, 0.24, 32.49], [5.18, 7.86, 32.49], [5.16, 7.91, 30.43], [6.35, 0.25, 30.42], [6.37, 0.28, 28.25], [5.17, 7.9, 28.45], [5.02, 7.72, 25.79], [3.27, 8.53, 26.1], [0.63, 7.85, 36.55], [2.48, 6.9, 36.6], [2.48, 6.9, 34.56], [0.63, 7.86, 34.56], [0.63, 7.86, 32.49], [2.48, 6.9, 32.49], [2.49, 6.91, 30.43], [0.64, 7.85, 30.45], [0.68, 7.79, 28.43], [2.48, 6.88, 28.4], [2.53, 6.78, 26.42], [0.66, 7.51, 26.14], [-1.06, 4.04, 36.55], [0.79, 3.09, 36.6], [0.8, 3.09, 34.56], [-1.05, 4.05, 34.56], [-1.05, 4.05, 32.49], [0.8, 3.09, 32.49], [0.8, 3.08, 30.41], [-1.07, 4.04, 30.43], [-1.04, 4.07, 28.3], [0.8, 3.08, 28.39], [1.23, 2.42, 25.3], [-1.25, 4.5, 26.31], [5.34, 3.09, 36.55], [7.19, 2.14, 36.6], [7.2, 2.14, 34.56], [5.35, 3.09, 34.56], [5.35, 3.09, 32.49], [7.2, 2.14, 32.49], [7.18, 2.16, 30.4], [5.33, 3.1, 30.4], [5.36, 3.02, 28.25], [7.19, 2.16, 28.37], [7.17, 3.0, 25.59], [5.29, 3.39, 26.13], [2.65, 2.14, 36.55], [4.5, 1.19, 36.6], [4.5, 1.19, 34.56], [2.65, 2.14, 34.56], [2.65, 2.14, 32.49], [4.5, 1.19, 32.49], [4.52, 1.19, 30.4], [2.66, 2.12, 30.39], [2.65, 2.08, 28.28], [4.51, 1.15, 28.39], [4.54, 0.54, 25.6], [2.77, 1.59, 25.96]], "relaxed_positions_A": [[0.84, 4.23, 6.6], [4.29, 0.21, 6.78], [3.81, 2.33, 6.66], [6.61, 5.89, 6.82], [1.52, 2.2, 6.97], [4.58, 6.48, 7.0], [2.43, 6.91, 6.85], [-0.67, 1.92, 7.17], [-1.25, 4.13, 7.15], [2.26, 0.01, 7.22], [1.71, 5.3, 8.32], [5.21, 7.76, 8.57], [5.2, 0.79, 8.63], [4.01, 5.18, 8.6], [4.37, 2.97, 8.72], [-1.7, 7.21, 8.65], [6.55, 3.36, 8.87], [2.05, 3.07, 8.9], [-0.47, 5.35, 8.86], [7.42, 1.24, 8.98], [-0.73, 8.48, 10.29], [4.34, 6.56, 10.4], [2.03, 6.37, 10.36], [-0.46, 2.29, 10.56], [-1.5, 4.3, 10.63], [1.51, 8.57, 10.64], [6.54, 6.29, 10.69], [4.03, 2.21, 10.85], [1.72, 2.02, 10.86], [6.8, 0.07, 10.95], [-1.32, 7.36, 12.27], [6.53, 3.21, 12.34], [4.02, 5.54, 12.35], [-0.47, 5.21, 12.43], [1.71, 5.64, 12.51], [7.77, 1.35, 12.51], [2.04, 3.44, 12.58], [0.85, 7.78, 12.66], [0.85, 0.8, 12.67], [4.35, 3.35, 12.75], [3.88, 8.57, 14.04], [7.38, 4.43, 14.12], [-2.31, 6.67, 14.13], [3.75, 1.82, 14.27], [4.55, 6.43, 14.36], [1.52, 2.14, 14.36], [-0.72, 2.46, 14.45], [2.31, 6.19, 14.59], [1.71, 8.43, 14.6], [5.21, 4.29, 14.68], [7.77, 0.93, 15.98], [2.18, 3.49, 16.05], [-0.85, 5.08, 16.06], [0.99, 0.85, 16.14], [-1.71, 7.22, 16.22], [4.35, 2.94, 16.22], [0.47, 7.65, 16.3], [5.07, 7.32, 16.37], [5.59, 1.08, 16.38], [1.32, 5.5, 16.46], [5.34, 4.2, 17.75], [1.32, 2.28, 17.83], [8.1, 2.1, 17.84], [2.56, 6.57, 17.99], [4.55, 0.0, 18.07], [-1.52, 4.29, 18.07], [3.5, 2.0, 18.16], [-2.04, 6.47, 18.31], [4.74, 6.29, 18.32], [0.72, 4.37, 18.4], [4.75, 3.08, 19.72], [0.46, 7.5, 19.8], [0.99, 1.19, 19.73], [5.58, 0.92, 19.86], [7.76, 1.31, 19.9], [1.72, 5.65, 19.92], [5.1, 7.69, 20.02], [6.94, 3.51, 20.14], [3.87, 5.08, 20.08], [-1.72, 7.61, 20.17], [0.84, 4.3, 21.48], [4.31, 0.13, 21.56], [3.76, 2.33, 21.57], [6.81, 6.1, 21.81], [1.52, 2.13, 21.69], [4.55, 6.37, 21.83], [2.35, 6.79, 21.87], [8.39, 1.83, 21.96], [-1.3, 4.09, 22.11], [2.13, 0.02, 22.14], [1.83, 5.17, 23.33], [5.18, 7.59, 23.76], [4.91, 0.73, 23.68], [3.96, 4.89, 23.23], [4.3, 2.89, 23.76], [-1.72, 7.24, 23.62], [6.63, 3.1, 23.71], [1.83, 2.98, 23.7], [-0.28, 5.63, 23.87], [7.24, 0.95, 23.62], [-2.07, 6.91, 36.51], [-0.22, 5.96, 36.55], [-0.22, 5.96, 34.51], [-2.07, 6.91, 34.51], [-2.07, 6.91, 32.44], [-0.22, 5.96, 32.44], [-0.22, 5.94, 30.39], [-2.07, 6.94, 30.39], [-2.01, 6.94, 28.36], [-0.22, 5.95, 28.42], [0.07, 5.62, 25.7], [-2.27, 7.19, 25.98], [4.33, 5.96, 36.51], [6.18, 5.01, 36.55], [6.18, 5.01, 34.51], [4.33, 5.96, 34.51], [4.33, 5.96, 32.44], [6.18, 5.01, 32.44], [6.18, 4.99, 30.35], [4.32, 5.97, 30.4], [4.35, 6.09, 28.38], [6.15, 5.05, 28.35], [6.14, 5.29, 26.37], [4.36, 6.03, 26.26], [1.63, 5.01, 36.51], [3.48, 4.06, 36.55], [3.49, 4.06, 34.51], [1.64, 5.01, 34.51], [1.64, 5.01, 32.44], [3.49, 4.06, 32.44], [3.49, 4.02, 30.31], [1.65, 4.98, 30.36], [1.54, 4.94, 28.31], [3.49, 4.04, 28.27], [3.62, 4.32, 26.39], [1.87, 4.96, 25.88], [-0.05, 1.2, 36.51], [1.8, 0.25, 36.55], [1.8, 0.25, 34.51], [-0.05, 1.2, 34.51], [-0.05, 1.2, 32.44], [1.81, 0.25, 32.44], [1.81, 0.27, 30.35], [-0.04, 1.22, 30.33], [-0.12, 1.28, 28.19], [1.8, 0.23, 28.27], [-0.96, 8.44, 26.39], [-0.51, 1.67, 25.38], [6.35, 0.25, 36.51], [5.17, 7.87, 36.55], [5.17, 7.87, 34.51], [6.35, 0.25, 34.51], [6.35, 0.25, 32.44], [5.17, 7.87, 32.44], [5.17, 7.94, 30.36], [6.35, 0.26, 30.34], [6.34, 0.3, 28.16], [5.17, 7.91, 28.36], [5.01, 7.73, 25.72], [3.24, 8.5, 25.93], [0.62, 7.87, 36.51], [2.47, 6.91, 36.55], [2.48, 6.91, 34.51], [0.63, 7.87, 34.51], [0.63, 7.87, 32.44], [2.48, 6.91, 32.44], [2.49, 6.92, 30.38], [0.64, 7.86, 30.38], [0.68, 7.79, 28.33], [2.5, 6.88, 28.31], [2.54, 6.77, 26.34], [0.64, 7.43, 26.04], [-1.06, 4.06, 36.51], [0.79, 3.1, 36.55], [0.79, 3.1, 34.51], [-1.06, 4.06, 34.51], [-1.06, 4.06, 32.44], [0.8, 3.1, 32.44], [0.79, 3.08, 30.34], [-1.07, 4.05, 30.37], [-1.03, 4.07, 28.22], [0.8, 3.09, 28.3], [1.23, 2.33, 25.23], [-1.26, 4.5, 26.2], [5.34, 3.1, 36.51], [7.19, 2.15, 36.55], [7.19, 2.15, 34.51], [5.34, 3.1, 34.51], [5.34, 3.1, 32.44], [7.19, 2.15, 32.44], [7.19, 2.17, 30.34], [5.34, 3.1, 30.34], [5.38, 3.02, 28.18], [7.18, 2.18, 28.26], [7.14, 3.0, 25.53], [5.26, 3.42, 26.01], [2.64, 2.15, 36.51], [4.49, 1.2, 36.55], [4.5, 1.2, 34.51], [2.65, 2.15, 34.51], [2.65, 2.15, 32.44], [4.5, 1.2, 32.44], [4.51, 1.2, 30.34], [2.65, 2.13, 30.33], [2.65, 2.06, 28.18], [4.5, 1.18, 28.31], [4.51, 0.43, 25.44], [2.8, 1.47, 25.74]], "largest_force_eV_per_A": 0.064}, "notes_on_the_results": {"warnings": ["The slab of Ho₂O₃ carries a field, by which its levels are put 0.36 eV lower at the interface than in its middle. The values are less sure for that.", "The joined cell has rearranged, moving an atom of Al in TiAlN₂ by 1.3 Å, and another search could end elsewhere.", "The crystals have begun to react or mix, and the values include that. These atoms have lost at least half of their shortest bonds to their own crystal, and are bonded to the other: 1 Al of TiAlN₂ (from N to O)."]}, "run_times": ["structure search with the learned potential PET-MAD and D3 (208 atoms): 725 s on 16 vCPUs (AMD EPYC).", "r²SCAN+rVV10 potentials and edges of a bulk crystal in our DFT code (40 atoms): 13 s on 16 vCPUs (Intel Xeon).", "HSE06 band edges of a bulk crystal in our DFT code (40 atoms): 229 s on 60 vCPUs (Intel Xeon).", "r²SCAN+rVV10 relaxation of a slab in our DFT code, 3 runs (208 atoms): 1,055 to 1,903 s each on 16 vCPUs (AMD EPYC).", "r²SCAN+rVV10 single point of a slab in our DFT code, 7 runs (100 to 208 atoms): 33 to 568 s each on 16 vCPUs (AMD EPYC).", "r²SCAN+rVV10 relaxation of a slab in our DFT code, 4 runs (100 to 108 atoms): 33 to 115 s each on 16 vCPUs (AMD EPYC)."]}